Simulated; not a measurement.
{"title": "Br dissolved in Mo₃Si, between its sites and at its vacancies", "series": ["Br in silicides, at vacancies", "Br in silicides, between the sites", "Light impurities in Mo₃Si, at Mo vacancies", "Light impurities in Mo₃Si, at Si vacancies", "Light impurities in Mo₃Si, between the sites"], "method": "Plane-wave PAW DFT in VASP 6.6.1, in a neutral periodic cell of the ideal crystal, of fixed size, with no spin–orbit coupling. The supercells have no spin, though PBEsol tested the guest's main structures for a moment. The learned potentials PET-MAD-S 1.6 and PET-OMat-S 1.0 proposed structures and shaped the optimiser's steps, and give none of the values. r²SCAN relaxed them with quicker settings: a coarse 2×2×2 k-mesh, a smearing of 0.2 eV, a cutoff of 400 eV, and softer PAW datasets, some with fewer semicore shells. Those also gave the guest's force constants, by central differences with the host held still. Its final energies are single points at 500 eV, with the recommended or harder datasets, on a 4×4×4 mesh in the coarse mesh's density (Harris's energy), extrapolated from a smearing of 0.1 eV to none. For those each structure was given any symmetry that it had within 0.1 Å, and stretched to those datasets' lattice, which was relaxed at 800 eV. r²SCAN+rVV10, PBEsol and RPBE gave single points at those structures on the coarse mesh, stretched to each one's own lattice (for r²SCAN+rVV10 only to first order, by the pressure), and take r²SCAN's correction for the mesh and its force constants. Each relaxed its own gases and elements.", "search": "Each potential relaxed the guest from starts all over the crystal and within 2.8 Å of each vacancy, and shook the lowest forms. Forms with a neighbour of another element in the vacancy, and the guest at that neighbour's site, were also sought. r²SCAN screened the unlike low ones by single points, and relaxed the likeliest. A lower form can be missed, and the guest meets no other defect or guest. Twenty random cases were searched again, harder and from another seed but with the same potentials. They gave no lower interstitial, and one trap that was 0.04 eV lower. ", "definitions": "A solution energy is that of putting one guest atom in the crystal, in the lowest form found, and is positive where that costs energy. It's static unless it has the zero-point energies, of the guest and the gas alone. At a vacancy the guest may take the empty site or lie beside it, and the removed atom joins its own pure element (body-centred cubic Mo; diamond-cubic Si), so those energies are lower in a crystal that is poor in that element, and the sites are not for one equilibrium. A binding energy is that gained when an interstitial guest meets a vacancy that is already there. A solubility is the guests per host atom in equilibrium with 1 bar of each named gas, for an ideal gas and guests that don't meet. Above about −2 it only says how far the guest's activity must fall for the solution to be dilute, and any compound that the guest forms with the host would cap it. Values at a temperature count the guest's own harmonic vibrations and its equivalent places, but not the host's vibrations, expansion, melting or changes of phase, which can be worth a decade or two. A relaxation volume is the defect's swelling of the crystal at a fixed shape: the rise in the cell's pressure times its volume, over the bulk modulus for an even scaling of the perfect crystal. A free crystal's can differ much where the crystal is anisotropic or its atoms shift under pressure, and a small one even in sign. The strain energy is roughly what the even swelling would release, and hasn't been taken off.", "known_errors": "We found no sound measurement for this sort of guest and host, so these values are unchecked. In tests, a still finer mesh moved solution and binding energies by up to 0.07 eV (6%) in eight cases, harder datasets at 600 eV by up to 0.04 eV (1%) in six, and a self-consistent density moved five solution energies by up to 0.03 eV (1%). Seventeen metals' vacancies were within 3% of a second program's. The fine mesh's own correction can be 0.6 eV (20 to 60%), so the other methods, which borrow it, aren't wholly independent. The cell's size wasn't tested. Relaxation volumes come from the coarse mesh, and were up to 12% off for five interstitials, and probably about 20% for copper's vacancy, though one doubtful test gave 50%.", "doubts": ["Some of these results are doubtful; see the notes after them."], "host": {"name": "Mo₃Si", "structure": "Cr₃Si type (A15)", "space_group": "Pm-3n (223)", "r²SCAN lattice constants, Å": [4.89, 4.89, 4.89], "r²SCAN bulk modulus, under a uniform stretch with no relaxation, GPa": 265, "supercell": "128 sites, about 14 Å or more from their images", "formation energy, eV per atom": {"r²SCAN": -0.33, "r²SCAN+rVV10": -0.34, "PBEsol": -0.37, "RPBE": -0.31}, "r²SCAN mean Bader charges, e": {"Mo": 0.2, "Si": -0.61}}, "forms": {"as an interstitial": {"solution energy, eV": {"from Br₂ gas": {"static": {"r²SCAN": 10.08, "r²SCAN+rVV10": 9.98, "PBEsol": 9.46, "RPBE": 9.77}, "with zero-point energies": {"r²SCAN": 10.12, "r²SCAN+rVV10": 10.01, "PBEsol": 9.5, "RPBE": 9.81}}, "from HBr, leaving H₂": {"static": {"r²SCAN": 10.62, "r²SCAN+rVV10": 10.51, "PBEsol": 9.99, "RPBE": 10.25}, "with zero-point energies": {"r²SCAN": 10.64, "r²SCAN+rVV10": 10.53, "PBEsol": 10.01, "RPBE": 10.27}}}, "agreement": "r²SCAN, r²SCAN+rVV10, PBEsol and RPBE put the static solution energy from Br₂ gas from 9.46 to 10.08 eV, a spread of 6% of r²SCAN's value.", "log₁₀ of the solubility in this form": {"under Br₂": {"100 °C": {"r²SCAN": -141.5, "r²SCAN+rVV10": -140.1, "PBEsol": -133.1, "RPBE": -137.4}, "400 °C": {"r²SCAN": -80.6, "r²SCAN+rVV10": -79.9, "PBEsol": -76.0, "RPBE": -78.3}, "800 °C": {"r²SCAN": -52.4, "r²SCAN+rVV10": -51.9, "PBEsol": -49.4, "RPBE": -50.9}}, "under HBr and H₂": {"100 °C": {"r²SCAN": -149.2, "r²SCAN+rVV10": -147.7, "PBEsol": -140.7, "RPBE": -144.2}, "400 °C": {"r²SCAN": -85.1, "r²SCAN+rVV10": -84.3, "PBEsol": -80.4, "RPBE": -82.3}, "800 °C": {"r²SCAN": -55.3, "r²SCAN+rVV10": -54.8, "PBEsol": -52.3, "RPBE": -53.6}}}, "r²SCAN's lowest form": {"form": "The guest lies 1.4 Å from the nearest site, which is one of Si. Site with no atom of its own within 0.7 Å: Si (1.4 Å from the guest). An atom of Si (2.1 Å from the guest) lies off the sites, or shares one.", "guest's nearest atoms' distances, Å": {"Si": [2.14], "Mo": [2.33, 2.33, 2.33]}, "guest's Bader charge, e": -0.95, "guest's Bader volume, Å³": 15.6, "quanta of the guest's vibrations, meV": [32, 32, 34], "relaxation volume, Å³": 26.3, "strain energy of the fixed cell, eV": 0.31, "atoms around the guest (x y z from it, Å)": "Si -1.23 -1.23 1.23; Mo 0.45 -1.02 -2.04; Mo 2.04 0.45 1.02; Mo -1.02 2.04 -0.45; Mo 1.70 -2.05 0.83; Mo -2.05 -0.83 -1.70; Mo -0.83 1.70 2.05; Si 1.70 1.70 -1.70; Mo -0.80 1.63 -2.87; Mo 1.63 2.87 0.80; Mo 2.87 -0.80 -1.63; Mo -0.83 -3.31 -0.45; Mo 0.45 -0.83 3.31; Mo -3.31 0.45 0.83"}}, "at the Mo vacancy": {"lone vacancy's formation energy, eV": {"r²SCAN": 2.24, "r²SCAN+rVV10": 2.35, "PBEsol": 2.36, "RPBE": 2.07}, "solution energy, with the making of the vacancy, eV": {"from Br₂ gas": {"static": {"r²SCAN": 5.05, "r²SCAN+rVV10": 4.87, "PBEsol": 4.41, "RPBE": 5.01}, "with zero-point energies": {"r²SCAN": 5.07, "r²SCAN+rVV10": 4.89, "PBEsol": 4.43, "RPBE": 5.03}}, "from HBr, leaving H₂": {"static": {"r²SCAN": 5.59, "r²SCAN+rVV10": 5.4, "PBEsol": 4.94, "RPBE": 5.48}, "with zero-point energies": {"r²SCAN": 5.6, "r²SCAN+rVV10": 5.41, "PBEsol": 4.94, "RPBE": 5.49}}}, "binding energy, eV": {"static": {"r²SCAN": 7.27, "r²SCAN+rVV10": 7.45, "PBEsol": 7.41, "RPBE": 6.83}, "with zero-point energies": {"r²SCAN": 7.29, "r²SCAN+rVV10": 7.47, "PBEsol": 7.43, "RPBE": 6.85}}, "agreement": "r²SCAN, r²SCAN+rVV10, PBEsol and RPBE put the static binding energy from 6.83 to 7.45 eV, a spread of 9% of r²SCAN's value.", "log₁₀ of the vacancies per host atom that would trap half of the guests": {"100 °C": {"r²SCAN": -99.1, "r²SCAN+rVV10": -101.5, "PBEsol": -101.0, "RPBE": -93.1}, "400 °C": {"r²SCAN": -55.3, "r²SCAN+rVV10": -56.6, "PBEsol": -56.3, "RPBE": -52.0}, "800 °C": {"r²SCAN": -35.0, "r²SCAN+rVV10": -35.8, "PBEsol": -35.7, "RPBE": -32.9}}, "in r²SCAN": {"form": "The guest is on a site of Mo, 0.6 Å from its centre.", "guest's nearest atoms' distances, Å": {"Mo": [2.46, 2.47, 2.59, 2.59, 2.85, 2.85], "Si": [2.56, 2.89, 2.89]}, "guest's Bader charge, e": -0.68, "guest's Bader volume, Å³": 16.5, "quanta of the guest's vibrations, meV": [14, 25, 29], "relaxation volume, Å³": 6.0, "strain energy of the fixed cell, eV": 0.02, "atoms around the guest (x y z from it, Å)": "Mo 2.37 0.00 0.63; Mo -2.38 0.00 0.65; Si -1.41 0.00 -2.14; Mo 1.25 1.25 -1.90; Mo 1.25 -1.25 -1.90; Mo -1.25 -2.49 -0.61; Mo -1.25 2.49 -0.61; Si 1.25 -2.53 0.65; Si 1.25 2.53 0.65; Si -1.18 0.00 3.01; Mo -1.23 2.50 1.84; Mo -1.23 -2.50 1.84"}}, "at the Si vacancy": {"lone vacancy's formation energy, eV": {"r²SCAN": 3.72, "r²SCAN+rVV10": 3.86, "PBEsol": 3.92, "RPBE": 3.5}, "solution energy, with the making of the vacancy, eV": {"from Br₂ gas": {"static": {"r²SCAN": 5.59, "r²SCAN+rVV10": 5.42, "PBEsol": 5.08, "RPBE": 5.59}, "with zero-point energies": {"r²SCAN": 5.6, "r²SCAN+rVV10": 5.43, "PBEsol": 5.09, "RPBE": 5.6}}, "from HBr, leaving H₂": {"static": {"r²SCAN": 6.13, "r²SCAN+rVV10": 5.96, "PBEsol": 5.61, "RPBE": 6.06}, "with zero-point energies": {"r²SCAN": 6.12, "r²SCAN+rVV10": 5.95, "PBEsol": 5.6, "RPBE": 6.06}}}, "binding energy, eV": {"static": {"r²SCAN": 8.21, "r²SCAN+rVV10": 8.41, "PBEsol": 8.29, "RPBE": 7.69}, "with zero-point energies": {"r²SCAN": 8.24, "r²SCAN+rVV10": 8.44, "PBEsol": 8.32, "RPBE": 7.72}}, "agreement": "r²SCAN, r²SCAN+rVV10, PBEsol and RPBE put the static binding energy from 7.69 to 8.41 eV, a spread of 9% of r²SCAN's value.", "log₁₀ of the vacancies per host atom that would trap half of the guests": {"100 °C": {"r²SCAN": -111.8, "r²SCAN+rVV10": -114.5, "PBEsol": -112.9, "RPBE": -104.8}, "400 °C": {"r²SCAN": -62.4, "r²SCAN+rVV10": -63.9, "PBEsol": -63.0, "RPBE": -58.5}, "800 °C": {"r²SCAN": -39.4, "r²SCAN+rVV10": -40.4, "PBEsol": -39.8, "RPBE": -37.0}}, "in r²SCAN": {"form": "The guest is on a site of Si, 0.0 Å from its centre.", "guest's nearest atoms' distances, Å": {"Mo": [2.79, 2.79, 2.79, 2.79, 2.79, 2.79, 2.79, 2.79, 2.79, 2.79, 2.79, 2.79]}, "guest's Bader charge, e": -0.76, "guest's Bader volume, Å³": 16.8, "quanta of the guest's vibrations, meV": [13, 13, 13], "relaxation volume, Å³": 5.4, "strain energy of the fixed cell, eV": 0.01, "atoms around the guest (x y z from it, Å)": "Mo 1.24 0.00 2.51; Mo -2.51 1.24 0.00; Mo 0.00 -2.51 -1.24; Mo -2.51 -1.24 0.00; Mo -1.24 0.00 2.51; Mo 0.00 -2.51 1.24; Mo 0.00 2.51 -1.24; Mo 1.24 0.00 -2.51; Mo 2.51 1.24 0.00; Mo 0.00 2.51 1.24; Mo 2.51 -1.24 0.00; Mo -1.24 0.00 -2.51"}}}, "notes_on_the_results": {"doubts": ["The fixed cell holds 0.31 eV of strain with the lowest interstitial, and in a larger one its energy would probably be lower by half of that or more."]}, "run_times": ["a perfect crystal, relaxed in r²SCAN in VASP, 4 runs (1 to 8 atoms): 74 to 553 s each on 32 vCPUs (AMD EPYC, Intel Xeon).", "a perfect crystal, relaxed in PBEsol in VASP, 3 runs (1 to 8 atoms): 35 to 186 s each on 32 vCPUs (AMD EPYC).", "a perfect crystal, relaxed in RPBE in VASP, 3 runs (1 to 8 atoms): 33 to 226 s each on 32 vCPUs (AMD EPYC, Intel Xeon).", "a perfect crystal, relaxed in r²SCAN+rVV10 in VASP, 3 runs (1 to 8 atoms): 50 to 246 s each on 32 vCPUs (AMD EPYC).", "a reference gas, relaxed in r²SCAN in VASP, with its vibrations, 3 runs (2 atoms): 171 to 225 s each on 16 vCPUs (AMD EPYC).", "a reference gas, relaxed in PBEsol in VASP, with its vibrations, 3 runs (2 atoms): 78 to 195 s each on 16 vCPUs (AMD EPYC).", "a reference gas, relaxed in RPBE in VASP, with its vibrations, 3 runs (2 atoms): 80 to 177 s each on 16 vCPUs (AMD EPYC).", "a reference gas, relaxed in r²SCAN+rVV10 in VASP, with its vibrations, 3 runs (2 atoms): 389 to 766 s each on 16 vCPUs (AMD EPYC).", "single points in r²SCAN and r²SCAN+rVV10 in VASP, with Bader charges by critic2, and r²SCAN's levels on the fine mesh, 8 runs (127 to 129 atoms): 4,302 to 14,174 s each on 32 vCPUs (AMD EPYC, Intel Xeon).", "a PBEsol single point in VASP, on the coarse mesh, 8 runs (127 to 129 atoms): 1,117 to 1,972 s each on 16 vCPUs (AMD EPYC, Intel Xeon).", "a RPBE single point in VASP, on the coarse mesh, 8 runs (127 to 129 atoms): 1,435 to 2,684 s each on 16 vCPUs (AMD EPYC, Intel Xeon).", "a search for forms and paths with the learned potential PET-MAD-S 1.6, which only proposes structures (129 atoms): 1,798 s on 8 vCPUs (AMD EPYC).", "a search for forms and paths with the learned potential PET-OMat-S 1.0, which only proposes structures (129 atoms): 768 s on 8 vCPUs (AMD EPYC).", "the choice of the next runs, with any further paths from the learned potential PET-MAD-S 1.6, 6 runs: 2 to 4 s each on 4 vCPUs (AMD EPYC, Intel Xeon).", "a r²SCAN single point in VASP, to screen a proposed structure, 20 runs (127 to 129 atoms): 1,072 to 2,237 s each on 16 vCPUs (AMD EPYC, Intel Xeon).", "a r²SCAN relaxation in VASP, with the guest's force constants, 4 runs (128 to 129 atoms): 3,192 to 9,742 s each on 32 vCPUs (AMD EPYC, Intel Xeon).", "a r²SCAN search for a saddle in VASP, with the guest's force constants and a descent to its ends, 2 runs (129 atoms): 5,879 to 14,226 s each on 32 vCPUs (AMD EPYC).", "PBEsol single points in VASP, with and without spin, 4 runs (128 to 129 atoms): 2,392 to 3,856 s each on 16 vCPUs (AMD EPYC, Intel Xeon).", "a search for single sites' forms with the learned potential PET-MAD-S 1.6, which only proposes structures, 2 runs (127 atoms): 333 to 623 s each on 4 vCPUs (AMD EPYC).", "a search for single sites' forms with the learned potential PET-OMat-S 1.0, which only proposes structures, 2 runs (127 atoms): 167 to 230 s each on 4 vCPUs (AMD EPYC).", "a r²SCAN relaxation in VASP, 2 runs (127 atoms): 2,171 to 2,423 s each on 32 vCPUs (AMD EPYC).", "a search for the guest's forms at a vacancy with the learned potential PET-MAD-S 1.6, which only proposes structures, 4 runs (128 atoms): 165 to 398 s each on 8 vCPUs (Intel Xeon).", "a search for the guest's forms at a vacancy with the learned potential PET-OMat-S 1.0, which only proposes structures, 2 runs (128 atoms): 128 to 202 s each on 8 vCPUs (AMD EPYC)."]}